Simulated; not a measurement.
{"series": "Adsorption of HF on monoclinic ZrO₂(-111)", "what_changes": "how the surface is ended", "about": "These values are gathered from the members' own records, and the series may have further members that aren't given here. A pair of members is compared in the methods that have both. The methods disagree on it if two put it in opposite orders, each by more than any stated margin, and it's otherwise too close to tell if one is within that margin. Signs are counted likewise. A percentage is null where the mean size is within the margin. Agreement between methods doesn't show that they're right.", "quantities": [{"quantity": "adsorption energy, in eV", "methods_and_checks": ["Plane-wave PAW DFT, with one adsorbate in a periodic slab's cell. A learned potential proposed the poses, r²SCAN+rVV10 relaxed the best, and the other functionals took its lowest structure, which they relaxed again on metals and left as it was elsewhere, so another form may be lower in them. Each value is for the lowest structure found in which the adsorbate stays whole, counted from the clean slab and the free adsorbate, and is negative for binding. A member that reacted in every start, or in effect in its lowest structure, is missing. Reactions weren't searched for and no barrier was calculated, so a member with no remark on a lower product may be only metastable too. Members can also differ in their cell, as each one's coverage shows, and unlike surfaces in their slab's thickness and in how fully they're ended."], "members": [{"member": "bare monoclinic ZrO₂(-111)", "note": "0.8 per nm²; F bonded to the surface's Zr at 2.45 Å, hydrogen-bonded; the search also met a lower product of a reaction, at -2.10 eV in r²SCAN+rVV10; its class is unchecked against measurements", "r²SCAN+rVV10": -0.43, "rev-vdW-DF2": -0.31, "RPBE-D3": -0.19, "HSE06-D3": -0.33, "ωB97M-V": -0.33}, {"member": "fluorinated monoclinic ZrO₂(-111), with 18.0 F per nm²", "note": "0.8 per nm²; F bonded to the surface's Zr at 2.28 Å, hydrogen-bonded; counted from a metastable form of the clean slab; its class is unchecked against measurements", "r²SCAN+rVV10": -0.78, "rev-vdW-DF2": -0.6, "RPBE-D3": -0.3, "HSE06-D3": -0.65, "ωB97M-V": -0.72}, {"member": "hydroxylated monoclinic ZrO₂(-111), with 4.5 bridging OH per nm²", "note": "0.8 per nm²; F bonded to the surface's Zr at 2.26 Å, hydrogen-bonded; the search also met a lower product of a reaction, at -1.77 eV in r²SCAN+rVV10; its class is unchecked against measurements", "r²SCAN+rVV10": -0.99, "rev-vdW-DF2": -0.84, "RPBE-D3": -0.69, "HSE06-D3": -0.84, "ωB97M-V": -0.85}, {"member": "hydroxylated monoclinic ZrO₂(-111), with 2.3 terminal OH, 2.3 bridging OH and 2.3 H₂O per nm²", "note": "0.8 per nm²; hydrogen-bonded; the search also met a lower product of a reaction, at -1.77 eV in r²SCAN+rVV10; its class is unchecked against measurements", "r²SCAN+rVV10": -0.83, "rev-vdW-DF2": -0.78, "RPBE-D3": -0.7, "HSE06-D3": -0.8, "ωB97M-V": -0.73}], "agreement": {"margin": 0.05, "all methods": {"on_each_member's_sign": {"agree": 4, "disagree": 0}, "on_each_pair's_order": {"agree": 4, "disagree": 0, "too_close_to_tell": 2}}, "rev-vdW-DF2 against r²SCAN+rVV10": {"on_each_member's_sign": {"agree": 4, "disagree": 0}, "on_each_pair's_order": {"agree": 5, "disagree": 0, "too_close_to_tell": 1}, "mean_difference": 0.125, "mean_absolute_difference_as_percent_of_the_mean_size": 16.5, "mean_absolute_difference_in_changes_between_members_as_percent_of_their_mean_size": 24.3}, "RPBE-D3 against r²SCAN+rVV10": {"on_each_member's_sign": {"agree": 4, "disagree": 0}, "on_each_pair's_order": {"agree": 4, "disagree": 0, "too_close_to_tell": 2}, "mean_difference": 0.288, "mean_absolute_difference_as_percent_of_the_mean_size": 38.0, "mean_absolute_difference_in_changes_between_members_as_percent_of_their_mean_size": 64.2}, "HSE06-D3 against r²SCAN+rVV10": {"on_each_member's_sign": {"agree": 4, "disagree": 0}, "on_each_pair's_order": {"agree": 4, "disagree": 0, "too_close_to_tell": 2}, "mean_difference": 0.102, "mean_absolute_difference_as_percent_of_the_mean_size": 13.5, "mean_absolute_difference_in_changes_between_members_as_percent_of_their_mean_size": 22.5}, "ωB97M-V against r²SCAN+rVV10": {"on_each_member's_sign": {"agree": 4, "disagree": 0}, "on_each_pair's_order": {"agree": 5, "disagree": 0, "too_close_to_tell": 1}, "mean_difference": 0.1, "mean_absolute_difference_as_percent_of_the_mean_size": 13.2, "mean_absolute_difference_in_changes_between_members_as_percent_of_their_mean_size": 13.9}}}]}